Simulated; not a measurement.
{"series": "Ordered monolayers: R = dodecyl; Ge(100)-(2×1), with one H on each dimer atom; 3.13 molecules per nm²", "what_changes": "the head", "about": "These values are gathered from the members' own records, and the series may have further members that aren't given here. A pair of members is compared in the methods that have both. The methods disagree on it if two put it in opposite orders, each by more than any stated margin, and it's otherwise too close to tell if one is within that margin. Signs are counted likewise. A percentage is null where the mean size is within the margin. Agreement between methods doesn't show that they're right.", "quantities": [{"quantity": "the energy of the equation, per molecule, in eV", "methods_and_checks": ["Plane-wave PAW DFT in VASP 6.6.1, at 0 K with no vibrations. rev-vdW-DF2 relaxed the structures, and r²SCAN+rVV10, optB88-vdW and BEEF-vdW are single points on those. These calculations missed our marks against measured monolayers, as their changes of work function are off by 69 to 87%, mostly too negative, and their energies are unchecked. A second, harder search of 55 random layers found a packing over 0.1 eV lower for 3 of them, by up to 0.3 eV (16%). It moved their changes of work function, which depend strongly on the packing, by about 0.14 eV (12%) on average, and by up to 1.6 eV."], "members": [{"member": "Ge–H* + R–CH=CH₂ → Ge–CH₂CH₂R*", "rev-vdW-DF2": -2.32, "r²SCAN+rVV10": -2.45, "optB88-vdW": -2.76, "BEEF-vdW": -1.85}, {"member": "Ge–H* + R–C≡CH → Ge–CH=CHR*", "rev-vdW-DF2": -2.85, "r²SCAN+rVV10": -2.98, "optB88-vdW": -3.26, "BEEF-vdW": -2.43}], "agreement": {"margin": 0.1, "all methods": {"on_each_member's_sign": {"agree": 2, "disagree": 0}, "on_each_pair's_order": {"agree": 1, "disagree": 0}}, "r²SCAN+rVV10 against rev-vdW-DF2": {"on_each_member's_sign": {"agree": 2, "disagree": 0}, "on_each_pair's_order": {"agree": 1, "disagree": 0}, "mean_difference": -0.13, "mean_absolute_difference_as_percent_of_the_mean_size": 5.0, "mean_absolute_difference_in_changes_between_members_as_percent_of_their_mean_size": 0.0}, "optB88-vdW against rev-vdW-DF2": {"on_each_member's_sign": {"agree": 2, "disagree": 0}, "on_each_pair's_order": {"agree": 1, "disagree": 0}, "mean_difference": -0.425, "mean_absolute_difference_as_percent_of_the_mean_size": 16.4, "mean_absolute_difference_in_changes_between_members_as_percent_of_their_mean_size": 5.7}, "BEEF-vdW against rev-vdW-DF2": {"on_each_member's_sign": {"agree": 2, "disagree": 0}, "on_each_pair's_order": {"agree": 1, "disagree": 0}, "mean_difference": 0.445, "mean_absolute_difference_as_percent_of_the_mean_size": 17.2, "mean_absolute_difference_in_changes_between_members_as_percent_of_their_mean_size": 9.4}}}, {"quantity": "the change of work function, in eV", "methods_and_checks": ["Plane-wave PAW DFT in VASP 6.6.1, at 0 K with no vibrations. rev-vdW-DF2 relaxed the structures, and r²SCAN+rVV10, optB88-vdW and BEEF-vdW are single points on those. These calculations missed our marks against measured monolayers, as their changes of work function are off by 69 to 87%, mostly too negative, and their energies are unchecked. A second, harder search of 55 random layers found a packing over 0.1 eV lower for 3 of them, by up to 0.3 eV (16%). It moved their changes of work function, which depend strongly on the packing, by about 0.14 eV (12%) on average, and by up to 1.6 eV."], "members": [{"member": "Ge–H* + R–CH=CH₂ → Ge–CH₂CH₂R*", "rev-vdW-DF2": -0.68, "r²SCAN+rVV10": -0.68, "optB88-vdW": -0.69, "BEEF-vdW": -0.7}, {"member": "Ge–H* + R–C≡CH → Ge–CH=CHR*", "rev-vdW-DF2": -0.78, "r²SCAN+rVV10": -0.78, "optB88-vdW": -0.78, "BEEF-vdW": -0.79}], "agreement": {"margin": 0.3, "all methods": {"on_each_member's_sign": {"agree": 2, "disagree": 0}, "on_each_pair's_order": {"agree": 0, "disagree": 0, "too_close_to_tell": 1}}, "r²SCAN+rVV10 against rev-vdW-DF2": {"on_each_member's_sign": {"agree": 2, "disagree": 0}, "on_each_pair's_order": {"agree": 0, "disagree": 0, "too_close_to_tell": 1}, "mean_difference": 0.0, "mean_absolute_difference_as_percent_of_the_mean_size": 0.0, "mean_absolute_difference_in_changes_between_members_as_percent_of_their_mean_size": null}, "optB88-vdW against rev-vdW-DF2": {"on_each_member's_sign": {"agree": 2, "disagree": 0}, "on_each_pair's_order": {"agree": 0, "disagree": 0, "too_close_to_tell": 1}, "mean_difference": -0.005, "mean_absolute_difference_as_percent_of_the_mean_size": 0.7, "mean_absolute_difference_in_changes_between_members_as_percent_of_their_mean_size": null}, "BEEF-vdW against rev-vdW-DF2": {"on_each_member's_sign": {"agree": 2, "disagree": 0}, "on_each_pair's_order": {"agree": 0, "disagree": 0, "too_close_to_tell": 1}, "mean_difference": -0.015, "mean_absolute_difference_as_percent_of_the_mean_size": 2.1, "mean_absolute_difference_in_changes_between_members_as_percent_of_their_mean_size": null}}}]}